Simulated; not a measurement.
{"formula": "Gd2Sc2Ga2O", "space_group": "I4/mmm", "property": "magnetic ground state among collinear orders", "method": {"name": "r²SCAN", "program": "dft", "known_error": "On compounds whose moments are Gd's in our tests, it told rightly whether a magnet has a net moment or is an antiferromagnet in 74 of 88, and gave a net moment to 14 of the 68 antiferromagnets. Its competing phases and elements may have used any of our builds. Put on one zero, their energies agreed within 0.13 meV per atom in nine of ten, but about one magnetic run in fifty ended in another state."}, "notes": ["The moments are spins alone, and a site's is that within a sphere whose radius is about 0.4 of its atom's shortest bond.", "r²SCAN can choose the wrong magnetic order in a metal."], "caution": "Some of these results are doubtful; see the notes after them.", "structure": {"cell": {"a": 4.31, "c": 15.491}, "sites": [["Gd", "4e", 0, 0, 0.1708], ["Sc", "4c", 0, 0.5, 0], ["Ga", "4e", 0, 0, 0.3725], ["O", "2a", 0, 0, 0]], "relaxed_in": "r²SCAN", "starting_structure": "a guess, made by putting other elements into another crystal's structure, and relaxing or resizing it with learned potentials"}, "values": {"magnetic_order": "antiferromagnetic", "kind_of_order_is_decided_in_this_method": false, "net_moment_μB_per_formula_unit": 0.0, "site_moments_μB": {"Gd": [7.08, -7.08], "Ga": [0.06, -0.06]}, "list_of_orders": [{"order": "the ground state's order (spins opposed in none of the Gd–Gd pairs at 3.91 Å, none at 4.31 Å and all at 5.29 Å)", "energy_meV_per_magnetic_atom": -4.5}, {"order": "parallel spins", "energy_meV_per_magnetic_atom": 0}, {"order": "spins opposed in 1/4 of the Gd–Gd pairs at 3.91 Å, 1/4 at 4.31 Å and half at 5.29 Å", "energy_meV_per_magnetic_atom": 13.6}, {"order": "spins opposed in half of the Gd–Gd pairs at 3.91 Å, half at 4.31 Å and none at 5.29 Å", "energy_meV_per_magnetic_atom": 22}]}, "ground_state": {"method": "r²SCAN", "program": "dft", "energy_above_hull_meV_per_atom": 0}, "notes_on_the_results": {"notes": ["By their coarse meshes of k-points, the list's energies can be several meV off.", "The magnetic order is undecided, since the lowest states are too close to rank with confidence. One of them has a net moment of 14.6 μB per formula unit, and the values are for another. Spins are parallel out to 4.31 Å, and opposed in all of the Gd–Gd pairs at 5.29 Å and in none at 6.09 Å. The spins form (001) layers 2.5 to 5.3 Å apart, two up and two down. The pairs that O bridges at over 140° are Gd–O–Gd at 5.29 Å (180°), all opposed.", "This is the lowest state found from nine collinear starts. The list's distances and energies, per Gd, are from rougher runs with fewer k-points, on the structure relaxed from parallel spins. With the full k-points, and relaxed only where that promised a gain, this state lies 3.8 meV per Gd below parallel spins. Relaxing this order promised next to no gain, so its structure is the one to which the parallel start relaxed. The list leaves out further states, from +22 up."]}}